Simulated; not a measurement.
{"formula": "BaCaZnSb2", "space_group": "Cmc2_1", "property": "effective masses", "method": {"name": "r²SCAN+rVV10 without spin–orbit coupling or phonons, as the bare bands' conductivity masses, averaged over each edge's carriers at 300 K", "program": "The DFT code and BoltzTraP2 26.3.1", "known_error": "In our tests against HSE06 with spin–orbit coupling, r²SCAN's mean masses were 8% off for the electrons of 12 semiconductors and 13% off for the holes of nine, which were mostly too light."}, "notes": ["A carrier's mass is the harmonic mean over directions.", "The distance to the next band is the least at one k-point, among the states within 0.1 eV of the edge.", "Spin–orbit coupling on its heavy atoms can change the masses markedly.", "Coordinates of k are in the reciprocal axes of the conventional cell.", "The remaining notes are on the crystal's structure and ground state.", "With spin–orbit coupling a gap in r²SCAN+rVV10 is usually too narrow, so it needn't be nearer the real one than the gap without."], "caution": "The crystal's structure or ground state is in some doubt; see the notes after the results.", "values": {"electron_mass_mₑ": 0.29, "electron_masses_by_direction_mₑ": {"along a": 0.13, "along c": 0.61, "along b": 0.89}, "electron_density_of_states_mass_mₑ": 0.4, "effective_density_of_conduction_states_at_300_K_per_cm3": 6.3e+18, "conduction_bottom_at": "zone-boundary point k = (0, 1, 0)", "distance_to_the_next_conduction_band_eV": 1.26, "hole_mass_mₑ": 0.37, "hole_masses_by_direction_mₑ": {"along c": 0.16, "along a": 0.74, "along b": 1.3}, "hole_density_of_states_mass_mₑ": 0.68, "effective_density_of_valence_states_at_300_K_per_cm3": 1.4e+19, "valence_top_at": "Γ", "distance_to_the_next_valence_band_eV": 0.01}, "structure": {"cell": {"a": 4.639, "b": 18.239, "c": 7.35}, "sites": [["Ba", "4a", 0, 0.2018, 0], ["Ca", "4a", 0, 0.0165, 0.2797], ["Zn", "4a", 0, 0.4121, 0.1242], ["Sb", "4a", 0, 0.1572, 0.5261], ["Sb", "4a", 0, 0.4409, 0.5009]], "relaxed_in": "r²SCAN+rVV10", "starting_structure": "a guess, made by putting other elements into another crystal's structure, and relaxing or resizing it with learned potentials"}, "ground_state": {"method": "r²SCAN+rVV10", "program": "dft", "energy_above_hull_meV_per_atom": 0, "magnetic_order": "none"}, "notes_on_the_results": {"notes": ["The remaining notes are on the crystal's structure and ground state.", "In r²SCAN+rVV10, a gap as narrow as this crystal's is often half the real one, or less."]}, "run_times": {"this_property": ["r²SCAN+rVV10 single point with band energies, 6 runs (10 atoms, 120 k-points): from 11 s (bands at 40 k-points) to 35 s (bands at 320 k-points) on 16 vCPUs (AMD EPYC), summing to 2.5 min.", "r²SCAN+rVV10 single point with band energies (10 atoms, 120 k-points, bands at 1 k-point): 26 s on 4 vCPUs (AMD EPYC).", "BoltzTraP2, band interpolation and Boltzmann transport (10 atoms, 5 bands, 593 irreducible k-points): 14 s on 4 vCPUs (Intel Xeon).", "Together these used 42 vCPU-minutes."]}}